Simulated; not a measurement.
{"series": "Wet etching by H₂O₂ with HCl, as an oxidant, with 3 further water molecules: Si–Si bonds of a centre with OH in cages cut from silicon", "what_changes": "the site", "about": "These values are gathered from the members' own records, and the series may have further members that aren't given here. A pair of members is compared in the methods that have both. The methods disagree on it if two put it in opposite orders, each by more than any stated margin, and it's otherwise too close to tell if one is within that margin. Signs are counted likewise. A percentage is null where the mean size is within the margin. Agreement between methods doesn't show that they're right.", "quantities": [{"quantity": "the free-energy barrier at 25 °C, in kJ/mol, as the largest rise from the separate reactants, their complex or an intermediate", "methods_and_checks": ["Each cluster is a free molecule, whose name gives the bond that breaks after a dash, or as atoms 1 and 2 of its SMILES, and one step's rate isn't a film's etch rate. The functionals' values are def2-TZVPD single points by PySCF 2.15.1, in SMD water unless another continuum is named, on B3LYP-D4's structures, which a learned potential proposed, and with B3LYP-D4's vibrations. Any CCSD(T) is Psi4 1.11's DLPNO, with MP2's correction to the basis limit and ωB97M-V's solvation. The separate reactants are the cluster alone, and the etchant with its waters, each at 1 mol/L but for water, which is pure. Every method's barrier is along the path whose top is the lowest found by ωB97M-V, though it may start from a minimum beside that path, and every method's highest free energy is on that same path, which needn't be the lowest by the other methods. These calculations missed their check against measurements. ωB97M-V's barriers are 13 kJ/mol (17%) off on average for molecules in water, and order 49 of 53 clearly different pairs rightly, but its differences are about as far off as the measured ones are large. Against films' etch rates it's 27 kJ/mol (30%) off for Si, Ge and their compounds, and 44 (54%) too low for metals' oxides. It orders only 24 of 35 clear pairs of films rightly, and wrongly makes nitride faster than silica in dilute HF, and Ge slower than Si in H₂O₂.", "In our oxidations by peroxides, ωB97M-V is on average 14 kJ/mol (about 12% of the barrier) above CCSD(T) at 100 highest saddles whose O–O is over 1.7 Å, by up to 49, but on average level with it at 292 shorter ones. So a barrier with a long O–O is probably too high, and its choice between two mechanisms with unlike O–O lengths is unreliable.", "The products' complex is the lowest oxidised form that was found, which may lie further steps beyond the last saddle.", "The etchant's parts start together, and the cost of bringing them together from a dilute bath is left out."], "members": [{"member": "Si(OH)–Si at a corner of a ten-atom cage cut from silicon and capped with H, as on a (111) face", "note": "Oxidation in several steps. Its zero leaves out the coming together of Cl⁻, H₃O⁺ and H₂O₂ from a dilute bath, whose free energy is +42 kJ/mol by ωB97M-V at 1 mol/L, from three waters round each.", "ωB97M-V": 113.0, "PBE0-D3(BJ)": 102.3, "r²SCAN-D4": 80.8, "LC-ωPBE-D3(BJ)": 135.5, "ωB97M-V in C-PCM": 120.5}, {"member": "Si(OH)₂–Si on an edge of a ten-atom cage cut from silicon and capped with H, as on a (100) face", "note": "Oxidation in several steps. Its zero leaves out the coming together of Cl⁻, H₃O⁺ and H₂O₂ from a dilute bath, whose free energy is +42 kJ/mol by ωB97M-V at 1 mol/L, from three waters round each.", "ωB97M-V": 98.9, "PBE0-D3(BJ)": 82.0, "r²SCAN-D4": 57.7, "LC-ωPBE-D3(BJ)": 115.8, "ωB97M-V in C-PCM": 95.7}], "agreement": {"margin": 4.0, "all methods": {"on_each_member's_sign": {"agree": 2, "disagree": 0}, "on_each_pair's_order": {"agree": 1, "disagree": 0}}, "PBE0-D3(BJ) against ωB97M-V": {"on_each_member's_sign": {"agree": 2, "disagree": 0}, "on_each_pair's_order": {"agree": 1, "disagree": 0}, "mean_difference": -13.8, "mean_absolute_difference_as_percent_of_the_mean_size": 13.0, "mean_absolute_difference_in_changes_between_members_as_percent_of_their_mean_size": 44.0}, "r²SCAN-D4 against ωB97M-V": {"on_each_member's_sign": {"agree": 2, "disagree": 0}, "on_each_pair's_order": {"agree": 1, "disagree": 0}, "mean_difference": -36.7, "mean_absolute_difference_as_percent_of_the_mean_size": 34.6, "mean_absolute_difference_in_changes_between_members_as_percent_of_their_mean_size": 63.8}, "LC-ωPBE-D3(BJ) against ωB97M-V": {"on_each_member's_sign": {"agree": 2, "disagree": 0}, "on_each_pair's_order": {"agree": 1, "disagree": 0}, "mean_difference": 19.7, "mean_absolute_difference_as_percent_of_the_mean_size": 18.6, "mean_absolute_difference_in_changes_between_members_as_percent_of_their_mean_size": 39.7}, "ωB97M-V in C-PCM against ωB97M-V": {"on_each_member's_sign": {"agree": 2, "disagree": 0}, "on_each_pair's_order": {"agree": 1, "disagree": 0}, "mean_difference": 2.15, "mean_absolute_difference_as_percent_of_the_mean_size": 5.0, "mean_absolute_difference_in_changes_between_members_as_percent_of_their_mean_size": 75.9}}}, {"quantity": "the path's highest free energy above the separate reactants at 25 °C, in kJ/mol", "methods_and_checks": ["Each cluster is a free molecule, whose name gives the bond that breaks after a dash, or as atoms 1 and 2 of its SMILES, and one step's rate isn't a film's etch rate. The functionals' values are def2-TZVPD single points by PySCF 2.15.1, in SMD water unless another continuum is named, on B3LYP-D4's structures, which a learned potential proposed, and with B3LYP-D4's vibrations. Any CCSD(T) is Psi4 1.11's DLPNO, with MP2's correction to the basis limit and ωB97M-V's solvation. The separate reactants are the cluster alone, and the etchant with its waters, each at 1 mol/L but for water, which is pure. Every method's barrier is along the path whose top is the lowest found by ωB97M-V, though it may start from a minimum beside that path, and every method's highest free energy is on that same path, which needn't be the lowest by the other methods. These calculations missed their check against measurements. ωB97M-V's barriers are 13 kJ/mol (17%) off on average for molecules in water, and order 49 of 53 clearly different pairs rightly, but its differences are about as far off as the measured ones are large. Against films' etch rates it's 27 kJ/mol (30%) off for Si, Ge and their compounds, and 44 (54%) too low for metals' oxides. It orders only 24 of 35 clear pairs of films rightly, and wrongly makes nitride faster than silica in dilute HF, and Ge slower than Si in H₂O₂.", "In our oxidations by peroxides, ωB97M-V is on average 14 kJ/mol (about 12% of the barrier) above CCSD(T) at 100 highest saddles whose O–O is over 1.7 Å, by up to 49, but on average level with it at 292 shorter ones. So a barrier with a long O–O is probably too high, and its choice between two mechanisms with unlike O–O lengths is unreliable.", "The products' complex is the lowest oxidised form that was found, which may lie further steps beyond the last saddle.", "The etchant's parts start together, and the cost of bringing them together from a dilute bath is left out."], "members": [{"member": "Si(OH)–Si at a corner of a ten-atom cage cut from silicon and capped with H, as on a (111) face", "ωB97M-V": 113.0, "PBE0-D3(BJ)": 102.3, "r²SCAN-D4": 80.8, "LC-ωPBE-D3(BJ)": 135.5, "ωB97M-V in C-PCM": 120.5}, {"member": "Si(OH)₂–Si on an edge of a ten-atom cage cut from silicon and capped with H, as on a (100) face", "ωB97M-V": 98.9, "PBE0-D3(BJ)": 82.0, "r²SCAN-D4": 57.7, "LC-ωPBE-D3(BJ)": 115.8, "ωB97M-V in C-PCM": 95.7}], "agreement": {"margin": 4.0, "all methods": {"on_each_member's_sign": {"agree": 2, "disagree": 0}, "on_each_pair's_order": {"agree": 1, "disagree": 0}}, "PBE0-D3(BJ) against ωB97M-V": {"on_each_member's_sign": {"agree": 2, "disagree": 0}, "on_each_pair's_order": {"agree": 1, "disagree": 0}, "mean_difference": -13.8, "mean_absolute_difference_as_percent_of_the_mean_size": 13.0, "mean_absolute_difference_in_changes_between_members_as_percent_of_their_mean_size": 44.0}, "r²SCAN-D4 against ωB97M-V": {"on_each_member's_sign": {"agree": 2, "disagree": 0}, "on_each_pair's_order": {"agree": 1, "disagree": 0}, "mean_difference": -36.7, "mean_absolute_difference_as_percent_of_the_mean_size": 34.6, "mean_absolute_difference_in_changes_between_members_as_percent_of_their_mean_size": 63.8}, "LC-ωPBE-D3(BJ) against ωB97M-V": {"on_each_member's_sign": {"agree": 2, "disagree": 0}, "on_each_pair's_order": {"agree": 1, "disagree": 0}, "mean_difference": 19.7, "mean_absolute_difference_as_percent_of_the_mean_size": 18.6, "mean_absolute_difference_in_changes_between_members_as_percent_of_their_mean_size": 39.7}, "ωB97M-V in C-PCM against ωB97M-V": {"on_each_member's_sign": {"agree": 2, "disagree": 0}, "on_each_pair's_order": {"agree": 1, "disagree": 0}, "mean_difference": 2.15, "mean_absolute_difference_as_percent_of_the_mean_size": 5.0, "mean_absolute_difference_in_changes_between_members_as_percent_of_their_mean_size": 75.9}}}]}